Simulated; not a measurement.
{"series": "Thermal ALD on Mo(111) from MoOCl4", "what_changes": "the co-reactant", "about": "These values are gathered from the members' own records, and the series may have further members that aren't given here. A pair of members is compared in the methods that have both. The methods disagree on it if two put it in opposite orders, each by more than any stated margin, and it's otherwise too close to tell if one is within that margin. Signs are counted likewise. A percentage is null where the mean size is within the margin. Agreement between methods doesn't show that they're right.", "quantities": [{"quantity": "the lowest temperature at which the film grows, limited or not, in K", "methods_and_checks": ["Our own mean-field simulations of thermal ALD on one face of the film, every 25 °C from 50 to 650 °C, with rate constants from plane-wave DFT: rev-vdW-DF2's structures and vibrations, and each functional's single points. Doses are 10 Pa of the precursor for 2 s and 100 Pa of each co-reactant for 10 s. optB88-vdW is close kin to rev-vdW-DF2, and RPBE has no dispersion, which can give a molecule a false barrier to landing. The model has only the film's own surface and buries free carbon only where a quantity says so, so it can miss the decomposition that ends a real window. It assumes that by-products never return, so that an uphill cycle can run, that a dose of Si or B limits itself, and that just one layer of a compound film can react in a cycle, and mixes freely. It also assumes that H and a co-reactant's own species don't crowd the precursor's, though in DFT's layers they do. Many windows rest on that, so a note gives rev-vdW-DF2's value with shared crowding where it differs. Each cycle has its own list of steps, whose choice can change a carbon-bearing precursor's growth hundreds of times, and decide whether there is any. A full layer can jam, since a step's products need their whole size in it, which can give a false lack of growth. Growth can be very sensitive to those sizes: making one residue 7% smaller cut one cycle's a hundredfold, and giving fragments that differ only in H their own sizes, in place of one, moved some onsets by over 200 K, in several functionals alike. Growth counts as the film's where it's near its composition, the precursor doesn't go on depositing with its residues, and no one foreign solid stays favoured, with over one atom a nm² of its foreign elements on the face, through all the doses (in unlimited growth, the precursor's) of the last cycle, or of most of the last ones where they swing. One usually is after some dose, so a real film may be impure. Growth doesn't count as self-limited where a longer dose of the precursor, or of a co-reactant with Al or Zn, was found to raise the deposit steeply, to several layers. All four functionals put every checked deposition from a halide, a carbonyl or RuO4 too far uphill, by about half of its enthalpy's mean size, so a lack of growth, or etching, may be false even where they agree. This model missed our pass mark against published processes (70% of each outcome right, and temperatures within 50 K, better than guessing their median and 75% in order). So did an earlier version, whose cases guided its changes. It ran at its own doses, on flat faces, and is fitted to no case, but wasn't built blind to any. Growth counted, self-limited or not, at any temperature that the paper tried, unless one foreign solid stayed favoured. The figures are rev-vdW-DF2's. Its new cases are too few for a pass. Of 6 processes that grew the metal, it grew it in 3, but all of those are just old cases with one more dose. In 6 that grew an oxide or a nitride, it grew no metal, but nothing else either. For 7 precursors, its temperatures of decomposition were a mean 219 K from the published ones (42% of the absolute temperature; +162 K with its sign), or 120 K (23%; +40 K) if their carbon can become graphite, against 85 K for guessing their median. Many of the published ones are only upper bounds, and one is disputed. On the old cases, which are no test of the changes, it grew the metal in 19 of the 24 that did (RPBE in 4, and rev-vdW-DF2 in 2 if every adsorbate crowds every other), and wrongly in 3 of the 11 that didn't. It was off by 78 K (16%; +58 K) in 18 lowest reported temperatures of growth, against 47 K for guessing, and by 267 K (50%; +255 K) in 8 of decomposition, or 126 K (24%; +37 K) with graphite, against 86 K. Temperatures outside 50 to 650 °C count as those ends, and without graphite 9 of the 15 precursors didn't decompose below 650 °C. Most of the processes that grew the metal burn the ligands of Ru, Rh or Ir, and none confirms the model's growth from a chloride, or of a silicide or an aluminide. The model also missed our pass mark on published processes for Co, Cu, Ni, Pt, W and four nitrides, with no silicide or aluminide among them. They were listed beforehand, but the model was then changed after runs on closely related cycles, and a few weren't calculated. In rev-vdW-DF2 it grew the metal in 13 of 15 that did (7 if every adsorbate crowds every other, and 4 in RPBE), though two of those were only a Cu precursor's own decomposition. The count stayed at 13 until more of nitrogen's steps were added, which made it 14, but that came after these results had been seen, so the gain is no test. It grew the metal in just 2 of 12 more that had been set aside as poorer tests. It grew a conducting nitride in 2 of 10 that did, and only from 450 °C. Of 28 that gave an oxide, another nitride or nothing, it wrongly grew the conductor in 11 (4 with that crowding), and nothing in 14. With O₂ or O₃ as the only co-reactant, all 12 processes of Co, Cu, Ni and W really gave oxides, but it gave the metal in 7. It was off by a mean 122 K (23% of the absolute temperature; +89 K with its sign) in 11 lowest reported temperatures of growth, most of all on the nitrides, against 79 K for guessing their median. In 11 temperatures of decomposition, many only bounds and none on Cu or Ni, it was off by 264 K (51%; +264 K), or 135 K (26%; +84 K) with graphite, against 66 K. Those figures count as 650 °C the 2 that didn't grow below that, and the 7 that didn't decompose (1 with graphite)."], "members": [{"member": "Al(CH3)3", "note": "None up to 923 K in rev-vdW-DF2, r²SCAN+rVV10, optB88-vdW and RPBE. The cycles already deposit from 473 K in rev-vdW-DF2 (solid C), 498 K in r²SCAN+rVV10 (solid C), 473 K in optB88-vdW (solid C) and 423 K in RPBE (solid C), and only the favouring of that solid keeps this from counting. How much of it would form wasn't calculated. At 200 and 300 °C in rev-vdW-DF2; 225 to 275 and 325 °C in r²SCAN+rVV10; 200 °C in optB88-vdW; 125 to 150 and 200 to 275 °C in RPBE the cycles don't settle, but swing, and their mean is given. Such swings need the model's uniform layer, and may not be real. In rev-vdW-DF2 at 50 to 125 °C the cycles leave over 1.5 units of adsorbed oxide on each nm². Its crowding is from DFT's layers, which from 5 or 6 units a nm² are two storeys of linked oxide, so a real face may go on oxidising. Those curves are unsure among O*, and any oxyhalides keep their footprints. "}, {"member": "B2H6", "note": "None up to 923 K in r²SCAN+rVV10 and RPBE. With shared crowding, none. The cycles already deposit from 473 K in rev-vdW-DF2 (solid MoB), 448 K in optB88-vdW (solid MoB2) and 448 K in RPBE (solid MoB), and only the favouring of that solid keeps this from counting. How much of it would form wasn't calculated. At 350 °C rev-vdW-DF2 favours solid MoCl2 after MoOCl4, by 0.20 eV an atom; and B after B2H6, by 2.06 eV an atom. The model keeps such atoms on top, for another dose to remove, so a real film may be less pure, or that solid. Near or below the simulated amounts of B*, DFT's layers rebuild the face or react, so their saturation is unsure, and a real face may go on reacting.", "rev-vdW-DF2": 573.0, "optB88-vdW": 573.0}, {"member": "CH3OH", "note": "None up to 923 K in rev-vdW-DF2, r²SCAN+rVV10, optB88-vdW and RPBE. Near or below the simulated amounts of Cl*, DFT's layers rebuild the face or react, so their saturation is unsure, and a real face may go on reacting."}, {"member": "H2", "note": "None up to 923 K in r²SCAN+rVV10, optB88-vdW and RPBE. With shared crowding, none. The cycles already deposit from 473 K in r²SCAN+rVV10 (solid MoO2), and only the favouring of that solid keeps this from counting. How much of it would form wasn't calculated. At 150 °C rev-vdW-DF2 favours solid MoCl2 after MoOCl4, by 0.16 eV an atom. The model keeps such atoms on top, for another dose to remove, so a real film may be less pure, or that solid. In rev-vdW-DF2 at 50 to 125 °C the cycles leave over 1.5 units of adsorbed oxide on each nm². Its crowding is from DFT's layers, which from 5 or 6 units a nm² are two storeys of linked oxide, so a real face may go on oxidising. Those curves are unsure among O*, and any oxyhalides keep their footprints. ", "rev-vdW-DF2": 423.0}, {"member": "H2O", "note": "None up to 923 K in rev-vdW-DF2, r²SCAN+rVV10, optB88-vdW and RPBE. MoO3 leaves as fast as its vapour pressure in the model allows at 625 to 650 °C in rev-vdW-DF2. That rate is an upper bound, and the pressure can be several powers of ten off, so any etching, onset or end of growth there is unsure. Up to 400 °C the film is etched as MoO2Cl2 in only some functionals (175 °C in rev-vdW-DF2; 225 °C in optB88-vdW), so that may be their error. Up to 400 °C the film is etched as MoCl4 in only some functionals (200 °C in optB88-vdW; 150 to 400 °C in RPBE), so that may be their error. In rev-vdW-DF2 at 175 to 650 °C the cycles leave over 1.5 units of adsorbed oxide on each nm². Its crowding is from DFT's layers, which from 5 or 6 units a nm² are two storeys of linked oxide, so a real face may go on oxidising. Those curves are unsure among O*, and any oxyhalides keep their footprints. Near or below the simulated amounts of Cl*, DFT's layers rebuild the face or react, so their saturation is unsure, and a real face may go on reacting."}, {"member": "HCOOH", "note": "None up to 923 K in rev-vdW-DF2, r²SCAN+rVV10, optB88-vdW and RPBE. MoO3 leaves as fast as its vapour pressure in the model allows at 625 to 650 °C in rev-vdW-DF2. That rate is an upper bound, and the pressure can be several powers of ten off, so any etching, onset or end of growth there is unsure. In rev-vdW-DF2 at 325 to 650 °C the cycles leave over 1.5 units of adsorbed oxide on each nm². Its crowding is from DFT's layers, which from 5 or 6 units a nm² are two storeys of linked oxide, so a real face may go on oxidising. Those curves are unsure among O*, and any oxyhalides keep their footprints. Near or below the simulated amounts of Cl*, DFT's layers rebuild the face or react, so their saturation is unsure, and a real face may go on reacting."}, {"member": "N2H4", "note": "None up to 923 K in rev-vdW-DF2, r²SCAN+rVV10, optB88-vdW and RPBE. Near or below the simulated amounts of N*, DFT's layers rebuild the face or react, so their saturation is unsure, and a real face may go on reacting."}, {"member": "NH3", "note": "None up to 923 K in rev-vdW-DF2, r²SCAN+rVV10, optB88-vdW and RPBE. Near or below the simulated amounts of N*, DFT's layers rebuild the face or react, so their saturation is unsure, and a real face may go on reacting."}, {"member": "O2", "note": "None up to 923 K in rev-vdW-DF2, r²SCAN+rVV10, optB88-vdW and RPBE. MoO2 or MoO3 leaves as fast as its vapour pressure in the model allows at 625 to 650 °C in rev-vdW-DF2; 350 to 375 and 625 to 650 °C in RPBE. That rate is an upper bound, and the pressure can be several powers of ten off, so any etching, onset or end of growth there is unsure. At 375 °C in RPBE the cycles don't settle, but swing, and their mean is given. Such swings need the model's uniform layer, and may not be real. Up to 400 °C the film is etched as MoO3 in only some functionals (350 °C in RPBE), so that may be their error. At 350 °C that gas's vapour pressure is about 1e-16 Pa in rev-vdW-DF2, 1e-20 Pa in r²SCAN+rVV10, 1e-17 Pa in optB88-vdW and 1e-5 Pa in RPBE. Up to 400 °C the film is etched as MoCl4 in only some functionals (375 to 400 °C in RPBE), so that may be their error. In rev-vdW-DF2 at 400 to 650 °C the cycles leave over 1.5 units of adsorbed oxide on each nm². Its crowding is from DFT's layers, which from 5 or 6 units a nm² are two storeys of linked oxide, so a real face may go on oxidising. Those curves are unsure among O*, and any oxyhalides keep their footprints. Near or below the simulated amounts of O*, DFT's layers rebuild the face or react, so their saturation is unsure, and a real face may go on reacting."}, {"member": "O2 and then H2", "note": "None up to 923 K in rev-vdW-DF2, r²SCAN+rVV10, optB88-vdW and RPBE. MoO2 or MoO3 leaves as fast as its vapour pressure in the model allows at 625 to 650 °C in rev-vdW-DF2; 325 to 375 and 625 to 650 °C in RPBE. That rate is an upper bound, and the pressure can be several powers of ten off, so any etching, onset or end of growth there is unsure. At 400 °C in r²SCAN+rVV10; 300 °C in RPBE the cycles don't settle, but swing, and their mean is given. Such swings need the model's uniform layer, and may not be real. In rev-vdW-DF2 at 300 to 650 °C the cycles leave over 1.5 units of adsorbed oxide on each nm². Its crowding is from DFT's layers, which from 5 or 6 units a nm² are two storeys of linked oxide, so a real face may go on oxidising. Those curves are unsure among O*, and any oxyhalides keep their footprints. Near or below the simulated amounts of O*, DFT's layers rebuild the face or react, so their saturation is unsure, and a real face may go on reacting."}, {"member": "Si2H6", "note": "None up to 923 K in rev-vdW-DF2, r²SCAN+rVV10, optB88-vdW and RPBE. The cycles already deposit from 498 K in rev-vdW-DF2 (solid MoSi2), 473 K in optB88-vdW (solid MoSi2) and 448 K in RPBE (solid MoSi2), and only the favouring of that solid keeps this from counting. How much of it would form wasn't calculated. At 200 °C in optB88-vdW the cycles don't settle, but swing, and their mean is given. Such swings need the model's uniform layer, and may not be real."}, {"member": "SiH4", "note": "None up to 923 K in rev-vdW-DF2, r²SCAN+rVV10, optB88-vdW and RPBE. The cycles already deposit from 473 K in rev-vdW-DF2 (solid MoSi2), 473 K in optB88-vdW (solid MoSi2) and 448 K in RPBE (solid MoSi2), and only the favouring of that solid keeps this from counting. How much of it would form wasn't calculated. "}]}, {"quantity": "the width of the film's window of self-limited growth up to 400 °C, in K (25 for each temperature in it)", "methods_and_checks": ["Our own mean-field simulations of thermal ALD on one face of the film, every 25 °C from 50 to 650 °C, with rate constants from plane-wave DFT: rev-vdW-DF2's structures and vibrations, and each functional's single points. Doses are 10 Pa of the precursor for 2 s and 100 Pa of each co-reactant for 10 s. optB88-vdW is close kin to rev-vdW-DF2, and RPBE has no dispersion, which can give a molecule a false barrier to landing. The model has only the film's own surface and buries free carbon only where a quantity says so, so it can miss the decomposition that ends a real window. It assumes that by-products never return, so that an uphill cycle can run, that a dose of Si or B limits itself, and that just one layer of a compound film can react in a cycle, and mixes freely. It also assumes that H and a co-reactant's own species don't crowd the precursor's, though in DFT's layers they do. Many windows rest on that, so a note gives rev-vdW-DF2's value with shared crowding where it differs. Each cycle has its own list of steps, whose choice can change a carbon-bearing precursor's growth hundreds of times, and decide whether there is any. A full layer can jam, since a step's products need their whole size in it, which can give a false lack of growth. Growth can be very sensitive to those sizes: making one residue 7% smaller cut one cycle's a hundredfold, and giving fragments that differ only in H their own sizes, in place of one, moved some onsets by over 200 K, in several functionals alike. Growth counts as the film's where it's near its composition, the precursor doesn't go on depositing with its residues, and no one foreign solid stays favoured, with over one atom a nm² of its foreign elements on the face, through all the doses (in unlimited growth, the precursor's) of the last cycle, or of most of the last ones where they swing. One usually is after some dose, so a real film may be impure. Growth doesn't count as self-limited where a longer dose of the precursor, or of a co-reactant with Al or Zn, was found to raise the deposit steeply, to several layers. All four functionals put every checked deposition from a halide, a carbonyl or RuO4 too far uphill, by about half of its enthalpy's mean size, so a lack of growth, or etching, may be false even where they agree. This model missed our pass mark against published processes (70% of each outcome right, and temperatures within 50 K, better than guessing their median and 75% in order). So did an earlier version, whose cases guided its changes. It ran at its own doses, on flat faces, and is fitted to no case, but wasn't built blind to any. Growth counted, self-limited or not, at any temperature that the paper tried, unless one foreign solid stayed favoured. The figures are rev-vdW-DF2's. Its new cases are too few for a pass. Of 6 processes that grew the metal, it grew it in 3, but all of those are just old cases with one more dose. In 6 that grew an oxide or a nitride, it grew no metal, but nothing else either. For 7 precursors, its temperatures of decomposition were a mean 219 K from the published ones (42% of the absolute temperature; +162 K with its sign), or 120 K (23%; +40 K) if their carbon can become graphite, against 85 K for guessing their median. Many of the published ones are only upper bounds, and one is disputed. On the old cases, which are no test of the changes, it grew the metal in 19 of the 24 that did (RPBE in 4, and rev-vdW-DF2 in 2 if every adsorbate crowds every other), and wrongly in 3 of the 11 that didn't. It was off by 78 K (16%; +58 K) in 18 lowest reported temperatures of growth, against 47 K for guessing, and by 267 K (50%; +255 K) in 8 of decomposition, or 126 K (24%; +37 K) with graphite, against 86 K. Temperatures outside 50 to 650 °C count as those ends, and without graphite 9 of the 15 precursors didn't decompose below 650 °C. Most of the processes that grew the metal burn the ligands of Ru, Rh or Ir, and none confirms the model's growth from a chloride, or of a silicide or an aluminide. The model also missed our pass mark on published processes for Co, Cu, Ni, Pt, W and four nitrides, with no silicide or aluminide among them. They were listed beforehand, but the model was then changed after runs on closely related cycles, and a few weren't calculated. In rev-vdW-DF2 it grew the metal in 13 of 15 that did (7 if every adsorbate crowds every other, and 4 in RPBE), though two of those were only a Cu precursor's own decomposition. The count stayed at 13 until more of nitrogen's steps were added, which made it 14, but that came after these results had been seen, so the gain is no test. It grew the metal in just 2 of 12 more that had been set aside as poorer tests. It grew a conducting nitride in 2 of 10 that did, and only from 450 °C. Of 28 that gave an oxide, another nitride or nothing, it wrongly grew the conductor in 11 (4 with that crowding), and nothing in 14. With O₂ or O₃ as the only co-reactant, all 12 processes of Co, Cu, Ni and W really gave oxides, but it gave the metal in 7. It was off by a mean 122 K (23% of the absolute temperature; +89 K with its sign) in 11 lowest reported temperatures of growth, most of all on the nitrides, against 79 K for guessing their median. In 11 temperatures of decomposition, many only bounds and none on Cu or Ni, it was off by 264 K (51%; +264 K), or 135 K (26%; +84 K) with graphite, against 66 K. Those figures count as 650 °C the 2 that didn't grow below that, and the 7 that didn't decompose (1 with graphite)."], "members": [{"member": "Al(CH3)3", "note": "At 200 and 300 °C in rev-vdW-DF2; 225 to 275 and 325 °C in r²SCAN+rVV10; 200 °C in optB88-vdW; 125 to 150 and 200 to 275 °C in RPBE the cycles don't settle, but swing, and their mean is given. Such swings need the model's uniform layer, and may not be real. In rev-vdW-DF2 at 50 to 125 °C the cycles leave over 1.5 units of adsorbed oxide on each nm². Its crowding is from DFT's layers, which from 5 or 6 units a nm² are two storeys of linked oxide, so a real face may go on oxidising. Those curves are unsure among O*, and any oxyhalides keep their footprints. ", "rev-vdW-DF2": 0.0, "r²SCAN+rVV10": 0.0, "optB88-vdW": 0.0, "RPBE": 0.0}, {"member": "B2H6", "note": "With shared crowding, 0 K. At 350 °C rev-vdW-DF2 favours solid MoCl2 after MoOCl4, by 0.20 eV an atom; and B after B2H6, by 2.06 eV an atom. The model keeps such atoms on top, for another dose to remove, so a real film may be less pure, or that solid. Near or below the simulated amounts of B*, DFT's layers rebuild the face or react, so their saturation is unsure, and a real face may go on reacting.", "rev-vdW-DF2": 100.0, "r²SCAN+rVV10": 0.0, "optB88-vdW": 75.0, "RPBE": 0.0}, {"member": "CH3OH", "note": "Near or below the simulated amounts of Cl*, DFT's layers rebuild the face or react, so their saturation is unsure, and a real face may go on reacting.", "rev-vdW-DF2": 0.0, "r²SCAN+rVV10": 0.0, "optB88-vdW": 0.0, "RPBE": 0.0}, {"member": "H2", "note": "With shared crowding, 0 K. At 150 °C rev-vdW-DF2 favours solid MoCl2 after MoOCl4, by 0.16 eV an atom. The model keeps such atoms on top, for another dose to remove, so a real film may be less pure, or that solid. In rev-vdW-DF2 at 50 to 125 °C the cycles leave over 1.5 units of adsorbed oxide on each nm². Its crowding is from DFT's layers, which from 5 or 6 units a nm² are two storeys of linked oxide, so a real face may go on oxidising. Those curves are unsure among O*, and any oxyhalides keep their footprints. ", "rev-vdW-DF2": 25.0, "r²SCAN+rVV10": 0.0, "optB88-vdW": 0.0, "RPBE": 0.0}, {"member": "H2O", "note": "MoO3 leaves as fast as its vapour pressure in the model allows at 625 to 650 °C in rev-vdW-DF2. That rate is an upper bound, and the pressure can be several powers of ten off, so any etching, onset or end of growth there is unsure. Up to 400 °C the film is etched as MoO2Cl2 in only some functionals (175 °C in rev-vdW-DF2; 225 °C in optB88-vdW), so that may be their error. Up to 400 °C the film is etched as MoCl4 in only some functionals (200 °C in optB88-vdW; 150 to 400 °C in RPBE), so that may be their error. In rev-vdW-DF2 at 175 to 650 °C the cycles leave over 1.5 units of adsorbed oxide on each nm². Its crowding is from DFT's layers, which from 5 or 6 units a nm² are two storeys of linked oxide, so a real face may go on oxidising. Those curves are unsure among O*, and any oxyhalides keep their footprints. Near or below the simulated amounts of Cl*, DFT's layers rebuild the face or react, so their saturation is unsure, and a real face may go on reacting.", "rev-vdW-DF2": 0.0, "r²SCAN+rVV10": 0.0, "optB88-vdW": 0.0, "RPBE": 0.0}, {"member": "HCOOH", "note": "MoO3 leaves as fast as its vapour pressure in the model allows at 625 to 650 °C in rev-vdW-DF2. That rate is an upper bound, and the pressure can be several powers of ten off, so any etching, onset or end of growth there is unsure. In rev-vdW-DF2 at 325 to 650 °C the cycles leave over 1.5 units of adsorbed oxide on each nm². Its crowding is from DFT's layers, which from 5 or 6 units a nm² are two storeys of linked oxide, so a real face may go on oxidising. Those curves are unsure among O*, and any oxyhalides keep their footprints. Near or below the simulated amounts of Cl*, DFT's layers rebuild the face or react, so their saturation is unsure, and a real face may go on reacting.", "rev-vdW-DF2": 0.0, "r²SCAN+rVV10": 0.0, "optB88-vdW": 0.0, "RPBE": 0.0}, {"member": "N2H4", "note": "Near or below the simulated amounts of N*, DFT's layers rebuild the face or react, so their saturation is unsure, and a real face may go on reacting.", "rev-vdW-DF2": 0.0, "r²SCAN+rVV10": 0.0, "optB88-vdW": 0.0, "RPBE": 0.0}, {"member": "NH3", "note": "Near or below the simulated amounts of N*, DFT's layers rebuild the face or react, so their saturation is unsure, and a real face may go on reacting.", "rev-vdW-DF2": 0.0, "r²SCAN+rVV10": 0.0, "optB88-vdW": 0.0, "RPBE": 0.0}, {"member": "O2", "note": "MoO2 or MoO3 leaves as fast as its vapour pressure in the model allows at 625 to 650 °C in rev-vdW-DF2; 350 to 375 and 625 to 650 °C in RPBE. That rate is an upper bound, and the pressure can be several powers of ten off, so any etching, onset or end of growth there is unsure. At 375 °C in RPBE the cycles don't settle, but swing, and their mean is given. Such swings need the model's uniform layer, and may not be real. Up to 400 °C the film is etched as MoO3 in only some functionals (350 °C in RPBE), so that may be their error. At 350 °C that gas's vapour pressure is about 1e-16 Pa in rev-vdW-DF2, 1e-20 Pa in r²SCAN+rVV10, 1e-17 Pa in optB88-vdW and 1e-5 Pa in RPBE. Up to 400 °C the film is etched as MoCl4 in only some functionals (375 to 400 °C in RPBE), so that may be their error. In rev-vdW-DF2 at 400 to 650 °C the cycles leave over 1.5 units of adsorbed oxide on each nm². Its crowding is from DFT's layers, which from 5 or 6 units a nm² are two storeys of linked oxide, so a real face may go on oxidising. Those curves are unsure among O*, and any oxyhalides keep their footprints. Near or below the simulated amounts of O*, DFT's layers rebuild the face or react, so their saturation is unsure, and a real face may go on reacting.", "rev-vdW-DF2": 0.0, "r²SCAN+rVV10": 0.0, "optB88-vdW": 0.0, "RPBE": 0.0}, {"member": "O2 and then H2", "note": "MoO2 or MoO3 leaves as fast as its vapour pressure in the model allows at 625 to 650 °C in rev-vdW-DF2; 325 to 375 and 625 to 650 °C in RPBE. That rate is an upper bound, and the pressure can be several powers of ten off, so any etching, onset or end of growth there is unsure. At 400 °C in r²SCAN+rVV10; 300 °C in RPBE the cycles don't settle, but swing, and their mean is given. Such swings need the model's uniform layer, and may not be real. In rev-vdW-DF2 at 300 to 650 °C the cycles leave over 1.5 units of adsorbed oxide on each nm². Its crowding is from DFT's layers, which from 5 or 6 units a nm² are two storeys of linked oxide, so a real face may go on oxidising. Those curves are unsure among O*, and any oxyhalides keep their footprints. Near or below the simulated amounts of O*, DFT's layers rebuild the face or react, so their saturation is unsure, and a real face may go on reacting.", "rev-vdW-DF2": 0.0, "r²SCAN+rVV10": 0.0, "optB88-vdW": 0.0, "RPBE": 0.0}, {"member": "Si2H6", "note": "At 200 °C in optB88-vdW the cycles don't settle, but swing, and their mean is given. Such swings need the model's uniform layer, and may not be real.", "rev-vdW-DF2": 0.0, "r²SCAN+rVV10": 0.0, "optB88-vdW": 0.0, "RPBE": 0.0}, {"member": "SiH4", "rev-vdW-DF2": 0.0, "r²SCAN+rVV10": 0.0, "optB88-vdW": 0.0, "RPBE": 0.0}], "agreement": {"margin": 25.0, "all methods but RPBE": {"on_each_member's_sign": {"agree": 0, "disagree": 0, "too_close_to_tell": 12}, "on_each_pair's_order": {"agree": 0, "disagree": 0, "too_close_to_tell": 66}}, "all methods": {"on_each_member's_sign": {"agree": 0, "disagree": 0, "too_close_to_tell": 12}, "on_each_pair's_order": {"agree": 0, "disagree": 0, "too_close_to_tell": 66}}, "r²SCAN+rVV10 against rev-vdW-DF2": {"on_each_member's_sign": {"agree": 0, "disagree": 0, "too_close_to_tell": 12}, "on_each_pair's_order": {"agree": 0, "disagree": 0, "too_close_to_tell": 66}, "mean_difference": -10.4, "mean_absolute_difference_as_percent_of_the_mean_size": null, "mean_absolute_difference_in_changes_between_members_as_percent_of_their_mean_size": null}, "optB88-vdW against rev-vdW-DF2": {"on_each_member's_sign": {"agree": 1, "disagree": 0, "too_close_to_tell": 11}, "on_each_pair's_order": {"agree": 11, "disagree": 0, "too_close_to_tell": 55}, "mean_difference": -4.17, "mean_absolute_difference_as_percent_of_the_mean_size": null, "mean_absolute_difference_in_changes_between_members_as_percent_of_their_mean_size": null}, "RPBE against rev-vdW-DF2": {"on_each_member's_sign": {"agree": 0, "disagree": 0, "too_close_to_tell": 12}, "on_each_pair's_order": {"agree": 0, "disagree": 0, "too_close_to_tell": 66}, "mean_difference": -10.4, "mean_absolute_difference_as_percent_of_the_mean_size": null, "mean_absolute_difference_in_changes_between_members_as_percent_of_their_mean_size": null}}}]}